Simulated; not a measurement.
{"series": "The ideal strength of C49 crystals in tension along [0 1 0]", "what_changes": "the crystal", "about": "These values are gathered from the members' own records, and the series may have further members that aren't given here. A pair of members is compared in the methods that have both. The methods disagree on it if two put it in opposite orders, each by more than any stated margin, and it's otherwise too close to tell if one is within that margin. Signs are counted likewise. A percentage is null where the mean size is within the margin. Agreement between methods doesn't show that they're right.", "quantities": [{"quantity": "the peak stress, in GPa", "methods_and_checks": ["The ideal strength is the first peak of the true stress against the engineering strain, along a path that keeps the cell's periodicity and the symmetry that the load leaves. It is an upper bound for a crystal with no defects, and real ones usually fail far below it. Each functional followed its own path in VASP 6.6.1 (a patched build). On the cases calculated so far, the main method missed its check against published measurements, most of them taken from abstracts or at second hand: the limit in tension should be at least the strength of the best whiskers, nanowires and sheets, and was 2.4 times that at the median of 31 axes. But it was over 10% below in 5, mostly fcc metals along [1 1 0], whose measurements are themselves doubtful. Over all, the order was right in 84% of the pairs whose measurements differ by over 30%."], "members": [{"member": "C49 TiSi2", "r2SCAN": 22.0, "PBEsol": 23.5, "RPBE": 20.0}, {"member": "C49 ZrSi2", "r2SCAN": 19.0, "PBEsol": 20.4, "RPBE": 17.7}, {"member": "C49 HfSi2", "r2SCAN": 18.7, "PBEsol": 19.6, "RPBE": 16.8}], "agreement": {"margin": 0.2, "all methods": {"on_each_member's_sign": {"agree": 3, "disagree": 0}, "on_each_pair's_order": {"agree": 3, "disagree": 0}}, "PBEsol against r2SCAN": {"on_each_member's_sign": {"agree": 3, "disagree": 0}, "on_each_pair's_order": {"agree": 3, "disagree": 0}, "mean_difference": 1.27, "mean_absolute_difference_as_percent_of_the_mean_size": 6.4, "mean_absolute_difference_in_changes_between_members_as_percent_of_their_mean_size": 18.2}, "RPBE against r2SCAN": {"on_each_member's_sign": {"agree": 3, "disagree": 0}, "on_each_pair's_order": {"agree": 3, "disagree": 0}, "mean_difference": -1.73, "mean_absolute_difference_as_percent_of_the_mean_size": 8.7, "mean_absolute_difference_in_changes_between_members_as_percent_of_their_mean_size": 21.2}}}, {"quantity": "the strain at the peak, in per cent", "methods_and_checks": ["The ideal strength is the first peak of the true stress against the engineering strain, along a path that keeps the cell's periodicity and the symmetry that the load leaves. It is an upper bound for a crystal with no defects, and real ones usually fail far below it. Each functional followed its own path in VASP 6.6.1 (a patched build). On the cases calculated so far, the main method missed its check against published measurements, most of them taken from abstracts or at second hand: the limit in tension should be at least the strength of the best whiskers, nanowires and sheets, and was 2.4 times that at the median of 31 axes. But it was over 10% below in 5, mostly fcc metals along [1 1 0], whose measurements are themselves doubtful. Over all, the order was right in 84% of the pairs whose measurements differ by over 30%."], "members": [{"member": "C49 TiSi2", "r2SCAN": 23.8, "PBEsol": 25.0, "RPBE": 23.6}, {"member": "C49 ZrSi2", "r2SCAN": 20.0, "PBEsol": 21.2, "RPBE": 20.0}, {"member": "C49 HfSi2", "r2SCAN": 20.0, "PBEsol": 21.4, "RPBE": 20.0}], "agreement": {"margin": 2.0, "all methods": {"on_each_member's_sign": {"agree": 3, "disagree": 0}, "on_each_pair's_order": {"agree": 2, "disagree": 0, "too_close_to_tell": 1}}, "PBEsol against r2SCAN": {"on_each_member's_sign": {"agree": 3, "disagree": 0}, "on_each_pair's_order": {"agree": 2, "disagree": 0, "too_close_to_tell": 1}, "mean_difference": 1.27, "mean_absolute_difference_as_percent_of_the_mean_size": 6.0, "mean_absolute_difference_in_changes_between_members_as_percent_of_their_mean_size": 5.3}, "RPBE against r2SCAN": {"on_each_member's_sign": {"agree": 3, "disagree": 0}, "on_each_pair's_order": {"agree": 2, "disagree": 0, "too_close_to_tell": 1}, "mean_difference": -0.0667, "mean_absolute_difference_as_percent_of_the_mean_size": 0.3, "mean_absolute_difference_in_changes_between_members_as_percent_of_their_mean_size": 5.3}}}]}